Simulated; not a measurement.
{"reaction": "Ta(CH3)3Cl2 + CH3OH → Ta(CH3O)(CH3)2Cl2 + CH4", "what": "Protolysis in the gas: the CH3O of CH3OH takes the place of CH3 on Ta, and that leaves with its H.", "about": "One reaction of two uncharged molecules in the gas. The first is a precursor for atomic layer or chemical vapour deposition, a fragment of one or the product of its earlier exchanges, and the other a co-reactant, etchant, by-product or radical that it may meet. Such reactions run where doses overlap, and are only analogues of those on a surface. The reaction was listed by rule, so the same pair may react faster in another way, and its molecules may never have been made. Each is taken as a monomer, though some, such as BH3 and many of Al's, dimerise. Formulas show which atoms are joined, and no multiple bonds.", "method": {"program": "PySCF 2.15.1, in Gaussian basis sets with density fitting. Elements beyond Kr have scalar-relativistic core potentials, and lighter ones no relativity.", "search": "The learned potential OrbMol-v2 searched each molecule's shapes, conformers and spins. It sought the path from random guesses with the bonds half made, and by drawing the free molecules together, and followed each saddle down on both sides. Isomers of one complex are taken to interconvert freely.", "structures": "The lowest few forms of each molecule and the lowest path's saddles were relaxed in ωB97X-D3(BJ), in def2-TZVP with def2-SVP on C and H. So were that path's intermediates, and the reactants' complex and the deepest one where the potential binds them by over 34 kJ/mol, in one whole spin. That functional also gave the harmonic vibrations (by finite differences), the dipoles, the Mayer bond orders and the Hirshfeld charges, whose free atoms are spherical, spin-restricted Hartree–Fock ones.", "energies": "Single points on those structures in def2-TZVPD, with no counterpoise correction. ωB97M-V is the main method, and each molecule has the spin that is lowest in it. Open shells are unrestricted, and so is a singlet saddle, pair's complex or molecule with a partly filled d shell, where ωB97X-D3(BJ) finds that lower. Those states were tested for stability only in that functional, from which the others start. The d⁰ molecules of Cr, Ru and Os were tested too, unless a doubt says otherwise, but are taken as open shells only where all four functionals prefer that by 8 kJ/mol or more, since exact exchange favours it. Other singlet molecules are restricted and untested. r²SCAN has no exact exchange, and usually puts barriers too low. Spin–orbit coupling is left out, but for the levels of free O, OH and halogen atoms, which are from separate first-order PBE0 runs in our DFT code.", "CCSD(T)": "On restricted Hartree–Fock orbitals with a frozen core, in def2-TZVPP, plus MP2's change on going to def2-QZVPP. It isn't extrapolated to a complete basis. Transition metals' outer s and p shells, and the d shells of Ga to Br and In to I, are correlated in these valence bases with no counterpoise correction, which overbinds their saddles and complexes (by up to 26 kJ/mol, or 39%, in a few tests in MP2).", "thermal_terms": "Ideal gases at 1 bar, of rigid rotors with unscaled harmonic vibrations, each in one conformer. The entropy of modes under about 100 cm⁻¹ is damped by Grimme's formula. All the methods share these terms.", "rates": "Transition-state theory from the free reactants over each saddle, with Eckart's tunnelling. That is in series with their meeting, as hard spheres 5 Å across, and with the products' parting, by detailed balance with such a meeting (or for a single product, with its falling apart at kT/h). They're forward rates, in the limit of high pressure, with any complex in a steady state. An error of 10 kJ/mol changes one eightfold at 300 °C. The shared entropies' error can be tenfold too, and isn't in the spread."}, "known_errors": ["Against measurements on small molecules, ωB97M-V missed three of our five marks. Its reaction enthalpies are off by 7 kJ/mol on average (8%) in 27 cases with no transition metal, which passed, and by 20 (24%) in 14 with one, which missed. Its 16 rates of abstraction are off threefold on average, which passed. Its 12 other rates are off twentyfold, and their changes between like cases by 106%, which missed. The worst are its only two of transition metals: Ti(NMe2)4 with NH3 is ten million times too slow, for no known reason, and Fe(CO)4 with H2, which changes spin, 20,000 times too fast. Its 20 activation energies are off by 7 kJ/mol (42%), which missed. In that order CCSD(T), which lacks that Ti case, is off by 6%, 16%, elevenfold, eightfold and 21%. Four more cases have no calculated rate. Nearly all the rates are of silanes and germanes, and none is of Mo, W, Ru, Rh or Ir, nor of an exchange between centres, a silylation, an addition to an oxo or a transfer of O.", "In 47 random cases with a rate, most of them small, a separate search from other random starts gave one over ten times higher in 1 (2%), by 300,000 times, and over ten times lower in 2.", "DFT refines only the potential's lowest saddle for a stage, unless that fails. "], "molecules": {"Ta(CH3)3Cl2": {"spin": "singlet", "reacting_bonds": ["Ta–C 2.14 Å, order 1.10"], "charges_e": ["Ta +0.68"], "dipole_D": 0.05, "symmetry_number": 6}, "CH3OH": {"spin": "singlet", "reacting_bonds": ["H–O 0.96 Å, order 0.98"], "dipole_D": 1.78, "symmetry_number": 1}, "Ta(CH3O)(CH3)2Cl2": {"spin": "singlet", "reacting_bonds": ["Ta–O 1.85 Å, order 1.21"], "charges_e": ["Ta +0.69"], "dipole_D": 4.8, "symmetry_number": 1}, "CH4": {"spin": "singlet", "reacting_bonds": ["H–C 1.10 Å, order 1.00"], "dipole_D": 0.0, "symmetry_number": 12}}, "reaction_enthalpy_at_298_K_kJ_mol": {"ωB97M-V": -175.0, "PW6B95-D3(BJ)": -179.7, "PBE0-D3(BJ)": -171.9, "r²SCAN-D4": -182.5, "CCSD(T)": -181.2, "range": "10.6 kJ/mol, 6% of their mean size", "signs": "agree"}, "of_which_zero_point_kJ_mol": 2.1, "reaction_entropy_at_298_K_J_mol_K": -15.7, "ωB97M-V_reaction_free_energy_at_1_bar_kJ_mol": {"100 °C": -169.1, "200 °C": -167.2, "300 °C": -165.3, "400 °C": -163.2}, "paths": [{"whole_spin": "singlet", "tries": 128, "path": "The lowest found. A lower one may exist.", "stages": [{"saddle_between": "the reactants' complex and the products' complex, by descents on the potential, whose saddle is like this one", "imaginary_mode_cm-1": "1226i", "enthalpy_over_the_free_reactants_at_298_K_kJ_mol": {"ωB97M-V": 26.6, "PW6B95-D3(BJ)": 29.4, "PBE0-D3(BJ)": 25.0, "r²SCAN-D4": 17.9, "CCSD(T)": 20.9, "range": "11.5 kJ/mol, 48% of their mean size", "signs": "agree"}, "of_which_zero_point_kJ_mol": 2.0, "entropy_at_298_K_J_mol_K": -182.0, "parting": ["Ta–C 2.38 Å, order 0.69", "H–O 1.14 Å, order 0.51"], "forming": ["Ta–O 2.10 Å, order 0.58", "H–C 1.49 Å, order 0.34"], "other_bonds_between_the_two": ["Ta–H 2.09 Å, order 0.14"], "charge_on_the_first_reactants_atoms_e": -0.08, "structure_Å": "Ta 0.00 0.00 0.00; C -0.19 0.31 -2.35; H -0.45 1.35 -2.05; H -1.05 -0.02 -2.96; H 0.70 0.38 -2.98; C -2.14 -0.05 -0.41; H -2.43 -0.88 -1.07; H -2.58 0.88 -0.81; H -2.57 -0.23 0.59; C 1.86 0.90 -0.60; H 2.39 1.08 0.36; H 1.84 1.84 -1.17; H 2.44 0.15 -1.17; Cl -0.47 1.92 1.20; Cl 0.47 -1.31 1.86; C -0.39 -3.12 -0.88; H -1.47 -3.06 -1.09; H -0.23 -3.49 0.14; H 0.08 -3.81 -1.60; O 0.21 -1.84 -1.00; H -0.05 -1.06 -1.80"}], "lowest_complexes_found": [{"what": "the reactants' complex", "enthalpy_over_the_free_reactants_at_298_K_kJ_mol": {"ωB97M-V": -35.8, "PW6B95-D3(BJ)": -29.2, "PBE0-D3(BJ)": -25.4, "r²SCAN-D4": -29.6, "range": "10.4 kJ/mol, 35% of their mean size", "signs": "agree"}, "entropy_at_298_K_J_mol_K": -158.6, "parting": ["Ta–C 2.18 Å, order 1.03", "H–O 0.96 Å, order 0.94"], "forming": ["Ta–O 2.47 Å, order 0.23", "H–C 2.30 Å, order 0.00"], "charge_on_the_first_reactants_atoms_e": -0.18}]}], "rates": {"°C": [100, 200, 300, 400], "log10_rate_constant_cm3_per_molecule_and_s": {"ωB97M-V": [-19.1, -18.3, -17.6, -17.1], "PW6B95-D3(BJ)": [-19.5, -18.6, -17.9, -17.3], "PBE0-D3(BJ)": [-18.9, -18.1, -17.5, -17.0], "r²SCAN-D4": [-18.0, -17.3, -16.8, -16.5], "CCSD(T)": [-18.4, -17.6, -17.1, -16.7], "range": [1.5, 1.3, 1.1, 0.8]}, "ωB97M-V_log10_chance_per_collision": [-9.8, -8.9, -8.3, -7.9], "ωB97M-V_limited_at_300_°C_by": "a saddle", "ωB97M-V_tunnelling_factor_at_the_highest_saddle": [2.7, 1.8, 1.5, 1.3]}, "run_times": ["search over shapes, conformers and spins, with the learned potential OrbMol-v2, 4 runs (5 to 16 atoms): 9 to 75 s each on 4 vCPUs (AMD EPYC, Intel Xeon).", "ωB97X-D3(BJ) relaxations and vibrations, and single points in four functionals, in PySCF, 2 runs (15 to 16 atoms): 556 to 1,225 s each on 8 vCPUs (AMD EPYC, Intel Xeon).", "ωB97X-D3(BJ) relaxations and vibrations, and single points in four functionals, in PySCF, 2 runs (5 to 6 atoms): 15 to 31 s each on 4 vCPUs (AMD EPYC).", "search for a reaction's path, with the learned potential OrbMol-v2, 2 runs (21 atoms): 621 to 633 s each on 16 vCPUs (AMD EPYC).", "ωB97X-D3(BJ) saddle search and vibrations, and single points in four functionals, in PySCF (21 atoms): 1,069 s on 8 vCPUs (AMD EPYC).", "ωB97X-D3(BJ) relaxation of a complex, its vibrations, and single points in four functionals, in PySCF (21 atoms): 1,853 s on 8 vCPUs (Intel Xeon).", "CCSD(T) in a triple-zeta basis, and MP2 in that and a quadruple-zeta one, in PySCF, 2 runs (16 to 21 atoms): 2,627 to 4,344 s each on 32 vCPUs (AMD EPYC).", "CCSD(T) in a triple-zeta basis, and MP2 in that and a quadruple-zeta one, in PySCF (15 atoms): 2,307 s on 16 vCPUs (AMD EPYC).", "CCSD(T) in a triple-zeta basis, and MP2 in that and a quadruple-zeta one, in PySCF, 2 runs (5 to 6 atoms): 7 to 21 s each on 4 vCPUs (AMD EPYC)."]}